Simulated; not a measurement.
{"material": "I4/mmm Sr₃Ti₂O₇(001) on P6₃/mmc WSe₂(0001)", "family": "junctions of semiconductors and insulators", "design": {"substrate": "WSe2", "film": "Sr3Ti2O7", "fit": 1}, "method": "One abrupt interface between two stoichiometric slabs in vacuum, at 0 K, with the film strained to the substrate. Indices are on the axes of each space group's standard setting. Each crystal was relaxed beforehand in r²SCAN+rVV10 in VASP. The learned potential PET-MAD ranked its faces and endings, and with D3 chose the arrangement, and but for magnetic metals and some other magnets set the film's thinning and inner displacements and each slab's far face, which DFT holds as they are. r²SCAN+rVV10 in our DFT code (PAW, 480 eV, dipole correction) relaxed up to 6 Å on each side of the interface, and the same atoms of each slab alone, for up to three pairs of endings. The values are those of the pair with the highest work of separation less the cost of its two cuts, which is the potential's less what the bare slabs gain in DFT. Band edges are those of the unstrained bulk crystals in HSE06, plus any spin–orbit shift from r²SCAN in VASP, lined up by the atoms' potentials in each slab's middle, and followed to the interface along any field there.", "check_against_measurements": {"summary": "The valence offsets were compared with published measurements on 103 pairs, whatever face was measured, and the conduction offsets on 40, many of them derived from measured gaps. They were 0.91 and 0.93 eV off (root mean square). Half of the valence offsets were within 0.38 eV, but 19 missed by over 1 eV, and the worst by 3.9 eV. Sorted afterwards, those with a face that is said to be made neutral by a partly filled plane, or with a warning of a field, did no better than predicting no change, and those with a gap of over 6 eV were about 1.2 eV off. The work and the dipole are unchecked. About a fifth of the library was added after this comparison: most of its magnets, ordered alloys and semimetals, every crystal of over 24 atoms, and those with Pr, Nd or a noble gas.", "properties": {"valence offset": {"bar": "missed, with a mean error in a change of 0.92 eV, against a bar of 0.35 and 1.76 for predicting no change", "least_change_taken_as_resolved": "0.95 eV"}, "conduction offset": {"bar": "missed, with a mean error in a change of 0.70 eV, against a bar of 0.35 and 1.42 for predicting no change", "least_change_taken_as_resolved": "0.95 eV"}}}, "known_limit": "Our DFT code often warns that a k-mesh, which is shifted off Γ, lacks the crystal's symmetry. For 107 bulk crystals with that warning, the HSE06 gaps were within 0.1 eV of VASP's. Its effect on the slabs is untested.", "warnings": ["Nothing tests how far the two crystals would react in time, or whether this interface could be grown. Other faces, endings or oxygen contents can give very different values."], "substrate": {"formula": "WSe2", "space_group": "P6_3/mmc", "lattice_lengths_A": [3.299, 3.299, 13.083], "face": "(0001)", "cells_in_the_ending": 1, "outer_planes_before_relaxing": "Se, W at 1.7 Å", "on_the_relaxed_bare_face": "each element's outermost atom lies at a depth of 0.0 Å for Se and 1.7 Å for W", "hse06_gap_eV": 1.42, "r2scan_rvv10_gap_without_spin_orbit_coupling_eV": 1.12, "spin_orbit_coupling_included": true, "bare_ionisation_energy_eV": 5.12, "bare_electron_affinity_eV": 3.7}, "film": {"formula": "Sr3Ti2O7", "space_group": "I4/mmm", "lattice_lengths_A": [3.896, 3.896, 20.329], "face": "(001)", "cells_in_the_ending": 1, "outer_planes_before_relaxing": "SrO, TiO₂ at 2.0 Å", "on_the_relaxed_bare_face": "each element's outermost atom lies at a depth of 0.0 Å for O, 0.2 Å for Sr and 1.9 Å for Ti", "note": "The lattice lengths are the unstrained crystal's, and the bare levels the strained film's.", "hse06_gap_eV": 3.45, "r2scan_rvv10_gap_without_spin_orbit_coupling_eV": 2.35, "spin_orbit_coupling_included": true, "bare_ionisation_energy_eV": 4.83, "bare_electron_affinity_eV": 1.38}, "fit": "3 cells of Sr₃Ti₂O₇(001) on 5 of WSe₂(0001), with [1-10] along [1-100], in 47.1 Å² and 132 atoms; the film is strained by +3.7% and −0.2% in the plane and −0.9% along its normal", "values": {"valence_offset_eV": -0.13, "conduction_offset_eV": 1.91, "work_of_separation_J_per_m2": 0.42, "shortest_distance_across_A": 3.29, "interface_dipole_eV": -0.42, "alignment": "between types I and II, as the two valence edges are nearly level"}, "standard_errors": {}, "definitions": {"valence_offset_eV": "The film's valence edge less the substrate's.", "conduction_offset_eV": "The film's conduction edge less the substrate's.", "work_of_separation_J_per_m2": "The energy to part the interface into two relaxed slabs, with the film still strained.", "shortest_distance_across_A": "The shortest distance between an atom of the substrate and one of the film.", "interface_dipole_eV": "How far joining raises the film's levels against the substrate's, from where a common vacuum level puts them."}, "search": ["the learned potential PET-MAD, with D3's dispersion, relaxed 32 placings, and has a work of separation of 0.62 J/m² for this one", "WSe₂ ends, before relaxing and in one cell of its face, in Se, W at 1.7 Å", "Sr₃Ti₂O₇ ends, before relaxing and in one cell of its face, in SrO, TiO₂ at 2.0 Å"], "other_endings": [], "bonding": "shortest distance across 3.29 Å (O–Se, the film's atom first); contacts within 1.17 times their covalent radii and 0.7 Å of both atoms' shortest: Sr–Se 10.6 per nm² at 3.47–3.66 Å", "structure": {"cell_A": [[0.0, 5.715, 0.0], [-8.248, -2.857, 0.0], [0.0, 0.0, 57.6]], "symbols": "Se W Se Se W Se Se W Se Se W Se Se W Se Se W Se Se W Se Se W Se Se W Se Se W Se Se W Se Se W Se Se W Se Se W Se Se W Se Se W Se Se W Se Se W Se Se W Se Se W Se O Sr Ti O O Sr O O O Ti Sr O O Sr Ti O O Sr O O O Ti Sr O O Sr Ti O O Sr O O O Ti Sr O O Sr Ti O O Sr O O O Ti Sr O O Sr Ti O O Sr O O O Ti Sr O O Sr Ti O O Sr O O O Ti Sr O", "substrate_atoms": 60, "positions_from_the_learned_potential_A": [[-4.94, 0.95, 6.85], [-6.59, 1.9, 8.52], [-4.95, 0.95, 10.18], [-6.6, 1.9, 13.49], [-4.95, 0.95, 15.16], [-6.6, 1.9, 16.83], [-4.95, 0.95, 20.04], [-6.6, 1.9, 21.7], [-4.95, 0.95, 23.37], [-6.62, 1.93, 26.68], [-4.97, 0.99, 28.35], [-6.63, 1.94, 30.0], [-1.64, 0.95, 6.85], [-3.3, 1.9, 8.52], [-1.65, 0.95, 10.18], [-3.3, 1.9, 13.49], [-1.65, 0.95, 15.16], [-3.3, 1.9, 16.83], [-1.65, 0.95, 20.04], [-3.3, 1.9, 21.7], [-1.65, 0.95, 23.37], [-3.32, 1.95, 26.68], [-1.68, 0.99, 28.35], [-3.32, 1.95, 30.0], [-3.29, 3.8, 6.85], [-4.95, -0.96, 8.52], [-3.3, 3.8, 10.18], [-4.95, -0.95, 13.49], [-3.3, 3.81, 15.16], [-4.95, -0.95, 16.83], [-3.3, 3.81, 20.04], [-4.95, -0.95, 21.7], [-3.3, 3.81, 23.37], [-4.97, -0.91, 26.68], [-3.32, 3.85, 28.35], [-4.98, -0.91, 30.0], [-6.59, -1.91, 6.85], [-8.24, -0.96, 8.52], [-6.59, -1.91, 10.18], [-0.0, 1.9, 13.49], [-6.6, -1.9, 15.16], [-0.0, 1.9, 16.83], [-6.6, -1.9, 20.04], [-0.0, 1.9, 21.7], [-6.6, -1.9, 23.37], [-0.02, 1.93, 26.68], [-6.62, -1.87, 28.34], [-0.02, 1.94, 29.99], [-8.24, 0.95, 6.85], [-1.65, 4.76, 8.52], [-8.24, 0.95, 10.18], [-1.65, 4.76, 13.49], [-0.0, 3.81, 15.16], [-1.65, 4.76, 16.83], [-0.0, 3.81, 20.04], [-1.65, 4.76, 21.7], [-0.0, 3.81, 23.37], [-1.67, 4.8, 26.68], [-0.03, 3.84, 28.34], [-1.67, 4.8, 30.01], [-3.29, 3.35, 50.75], [-3.27, 0.5, 50.52], [-3.26, 3.36, 48.86], [-4.66, 1.92, 48.82], [-1.9, 1.93, 48.82], [-3.27, 0.5, 46.86], [-3.29, 3.35, 46.87], [-1.91, 4.78, 44.95], [-4.66, -0.94, 44.95], [-3.28, 3.35, 44.92], [-3.28, 0.5, 43.18], [-3.28, 3.35, 42.98], [-3.28, 0.5, 40.72], [-3.28, 3.35, 40.51], [-3.28, 0.5, 38.78], [-1.91, 1.92, 38.75], [-4.66, 1.92, 38.75], [-3.28, 3.42, 36.82], [-3.28, 0.47, 36.84], [-4.67, -0.94, 34.91], [-1.9, 4.78, 34.91], [-3.28, 0.6, 34.84], [-3.29, 3.5, 33.11], [-3.28, 0.39, 32.99], [-0.54, 0.49, 50.75], [-0.52, 3.36, 50.52], [-0.51, 0.5, 48.86], [-1.91, 4.78, 48.82], [-7.4, 1.93, 48.82], [-0.52, 3.36, 46.86], [-0.54, 0.49, 46.87], [-7.41, -0.93, 44.95], [-1.91, 1.92, 44.95], [-0.53, 0.5, 44.92], [-0.53, 3.36, 43.18], [-0.53, 0.49, 42.98], [-0.53, 3.35, 40.72], [-0.53, 0.5, 40.51], [-0.53, 3.35, 38.78], [-7.41, 1.92, 38.75], [-1.91, 4.78, 38.75], [-0.53, 0.56, 36.82], [-0.53, 3.32, 36.84], [-1.91, 1.92, 34.88], [-7.4, -0.93, 34.88], [-0.54, 3.46, 34.83], [-0.54, 0.59, 33.12], [-0.54, 3.33, 32.98], [-6.04, 0.49, 50.75], [-6.02, 3.36, 50.52], [-6.01, 0.5, 48.86], [-7.41, -0.94, 48.82], [-4.65, -0.93, 48.82], [-6.02, 3.36, 46.86], [-6.04, 0.49, 46.87], [-4.66, 1.92, 44.95], [-7.41, 1.92, 44.95], [-6.03, 0.5, 44.92], [-6.03, 3.36, 43.18], [-6.03, 0.49, 42.98], [-6.03, 3.35, 40.72], [-6.03, 0.5, 40.51], [-6.03, 3.35, 38.78], [-4.66, -0.93, 38.75], [-7.41, -0.93, 38.75], [-6.03, 0.56, 36.82], [-6.04, 3.32, 36.84], [-7.41, 1.93, 34.89], [-4.65, 1.92, 34.88], [-6.04, 3.46, 34.83], [-6.03, 0.6, 33.12], [-6.01, 3.32, 32.98]], "relaxed_positions_A": [[-4.94, 0.95, 6.85], [-6.59, 1.9, 8.52], [-4.95, 0.95, 10.18], [-6.6, 1.9, 13.49], [-4.95, 0.95, 15.16], [-6.6, 1.9, 16.83], [-4.95, 0.95, 20.04], [-6.6, 1.9, 21.7], [-4.95, 0.95, 23.37], [-6.61, 1.92, 26.64], [-4.96, 0.98, 28.31], [-6.62, 1.93, 29.97], [-1.64, 0.95, 6.85], [-3.3, 1.9, 8.52], [-1.65, 0.95, 10.18], [-3.3, 1.9, 13.49], [-1.65, 0.95, 15.16], [-3.3, 1.9, 16.83], [-1.65, 0.95, 20.04], [-3.3, 1.9, 21.7], [-1.65, 0.95, 23.37], [-3.31, 1.93, 26.65], [-1.66, 0.98, 28.31], [-3.31, 1.93, 29.98], [-3.29, 3.8, 6.85], [-4.95, -0.96, 8.52], [-3.3, 3.8, 10.18], [-4.95, -0.95, 13.49], [-3.3, 3.81, 15.16], [-4.95, -0.95, 16.83], [-3.3, 3.81, 20.04], [-4.95, -0.95, 21.7], [-3.3, 3.81, 23.37], [-4.96, -0.93, 26.64], [-3.31, 3.84, 28.31], [-4.97, -0.93, 29.98], [-6.59, -1.91, 6.85], [-8.24, -0.96, 8.52], [-6.59, -1.91, 10.18], [0.0, 1.9, 13.49], [-6.6, -1.9, 15.16], [0.0, 1.9, 16.83], [-6.6, -1.9, 20.04], [0.0, 1.9, 21.7], [-6.6, -1.9, 23.37], [-0.01, 1.92, 26.64], [-6.61, -1.89, 28.31], [-0.01, 1.93, 29.97], [-8.24, 0.95, 6.85], [-1.65, 4.76, 8.52], [-8.24, 0.95, 10.18], [-1.65, 4.76, 13.49], [0.0, 3.81, 15.16], [-1.65, 4.76, 16.83], [0.0, 3.81, 20.04], [-1.65, 4.76, 21.7], [0.0, 3.81, 23.37], [-1.66, 4.79, 26.64], [-0.02, 3.83, 28.31], [-1.66, 4.78, 29.98], [-3.29, 3.36, 50.71], [-3.26, 0.52, 50.48], [-3.26, 3.38, 48.82], [-4.66, 1.94, 48.78], [-1.9, 1.94, 48.78], [-3.27, 0.52, 46.81], [-3.29, 3.37, 46.83], [-1.91, 4.8, 44.91], [-4.66, -0.92, 44.91], [-3.28, 3.37, 44.88], [-3.28, 0.52, 43.14], [-3.28, 3.37, 42.94], [-3.28, 0.51, 40.67], [-3.28, 3.37, 40.47], [-3.28, 0.52, 38.74], [-1.91, 1.94, 38.71], [-4.66, 1.94, 38.71], [-3.28, 3.41, 36.8], [-3.28, 0.5, 36.78], [-4.67, -0.92, 34.85], [-1.9, 4.79, 34.85], [-3.28, 0.59, 34.8], [-3.28, 3.48, 33.12], [-3.28, 0.43, 32.91], [-0.54, 0.51, 50.71], [-0.52, 3.38, 50.48], [-0.51, 0.52, 48.82], [-1.91, 4.79, 48.78], [-7.4, 1.94, 48.78], [-0.52, 3.38, 46.81], [-0.54, 0.51, 46.83], [-7.41, -0.92, 44.91], [-1.91, 1.94, 44.91], [-0.53, 0.51, 44.88], [-0.53, 3.37, 43.14], [-0.53, 0.51, 42.94], [-0.53, 3.37, 40.67], [-0.53, 0.51, 40.47], [-0.53, 3.37, 38.74], [-7.41, 1.94, 38.71], [-1.91, 4.8, 38.71], [-0.53, 0.55, 36.8], [-0.53, 3.34, 36.78], [-1.92, 1.94, 34.83], [-7.4, -0.92, 34.84], [-0.53, 3.45, 34.8], [-0.53, 0.58, 33.12], [-0.53, 3.35, 32.91], [-6.04, 0.51, 50.71], [-6.01, 3.38, 50.48], [-6.01, 0.52, 48.82], [-7.41, -0.92, 48.78], [-4.65, -0.91, 48.78], [-6.02, 3.38, 46.81], [-6.04, 0.51, 46.83], [-4.66, 1.94, 44.91], [-7.41, 1.94, 44.91], [-6.03, 0.51, 44.88], [-6.03, 3.37, 43.14], [-6.03, 0.51, 42.94], [-6.03, 3.37, 40.67], [-6.03, 0.51, 40.47], [-6.03, 3.37, 38.74], [-4.66, -0.92, 38.71], [-7.41, -0.92, 38.71], [-6.03, 0.55, 36.8], [-6.03, 3.35, 36.78], [-7.41, 1.93, 34.84], [-4.65, 1.94, 34.83], [-6.03, 3.45, 34.8], [-6.03, 0.59, 33.12], [-6.03, 3.34, 32.91]], "largest_force_eV_per_A": 0.028}, "run_times": ["structure search with the learned potential PET-MAD and D3 (132 atoms): 180 s on 16 vCPUs (AMD EPYC).", "r²SCAN+rVV10 potentials and edges of a bulk crystal in our DFT code, 2 runs (6 to 12 atoms): 6 to 9 s each on 16 vCPUs (AMD EPYC).", "HSE06 band edges of a bulk crystal in our DFT code, 2 runs (6 to 12 atoms): 14 to 15 s each on 16 vCPUs (AMD EPYC).", "r²SCAN+rVV10 relaxation of a slab in our DFT code, 3 runs (60 to 132 atoms): 57 to 694 s each on 16 vCPUs (AMD EPYC).", "r²SCAN+rVV10 single point of a slab in our DFT code, 3 runs (60 to 132 atoms): 44 to 328 s each on 16 vCPUs (AMD EPYC, Intel Xeon)."]}